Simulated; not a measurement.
{"formula": "GaCr3S5", "space_group": "P1", "property": "effective masses", "method": {"name": "r²SCAN without spin–orbit coupling or phonons, as the bare bands' conductivity masses, averaged over each edge's carriers at 300 K", "program": "The DFT code and BoltzTraP2 26.3.1"}, "notes": ["A carrier's mass is the harmonic mean over directions.", "The distance to the next band is the least at one k-point, among the states within 0.1 eV of the edge.", "A density-of-states mass is that of one band with both spins which would hold as many carriers.", "The moments are held in their order, which a real crystal may have lost at 300 K. Another order, even of nearly the same energy, can halve or double a heavy mass.", "Coordinates of k are in the reciprocal axes of the conventional cell.", "The remaining notes are on the crystal's structure and ground state.", "r²SCAN can choose the wrong magnetic order, or give one to a crystal that really has none."], "caution": "Some of these results are doubtful; see the notes after them.", "values": {"electron_mass_mₑ": 4.6, "electron_masses_by_direction_mₑ": {"at 24° from [1−10]": 3.3, "at 28° from [110]": 4.8, "at 5° from the normal to the ab plane": 7.2}, "electron_density_of_states_mass_mₑ": 3.1, "effective_density_of_conduction_states_at_300_K_per_cm3": 1.4e+20, "conduction_bottom_at": "near k = (0.42, 0.24, −0.46)", "distance_to_the_next_conduction_band_of_its_spin_eV": 0.06, "distance_to_the_conduction_bottom_of_the_other_spin_eV": 0.19, "hole_mass_mₑ": 2.0, "hole_masses_by_direction_mₑ": {"along [111]": 1.4, "at 34° from [1−10]": 2.5, "at 26° from [11−1]": 2.8}, "hole_density_of_states_mass_mₑ": 1.2, "effective_density_of_valence_states_at_300_K_per_cm3": 3.4e+19, "valence_top_at": "zone-boundary point k = (0, 0.5, 0)", "distance_to_the_next_valence_band_of_its_spin_eV": 0.18, "distance_to_the_valence_top_of_the_other_spin_eV": 0.15}, "structure": {"cell": {"a": 3.474, "b": 9.839, "c": 10.857, "alpha": 106.14, "beta": 99.16, "gamma": 99.99}, "sites": [["Ga", "1a", 0, 0, 0], ["Ga", "1a", 0.4084, 0.3085, 0.4071], ["Cr", "1a", 0.1941, 0.6491, 0.2005], ["Cr", "1a", 0.4588, 0.3972, 0.9849], ["Cr", "1a", 0.4752, 0.5945, 0.8162], ["Cr", "1a", 0.6972, 0.1546, 0.7037], ["Cr", "1a", 0.9197, 0.7141, 0.5892], ["Cr", "1a", 0.9408, 0.9109, 0.4319], ["S", "1a", 0.0227, 0.3842, 0.1261], ["S", "1a", 0.0582, 0.7634, 0.8207], ["S", "1a", 0.1255, 0.1662, 0.551], ["S", "1a", 0.2696, 0.1454, 0.8565], ["S", "1a", 0.3363, 0.5445, 0.5843], ["S", "1a", 0.3688, 0.9131, 0.2858], ["S", "1a", 0.5152, 0.8942, 0.5973], ["S", "1a", 0.6225, 0.6559, 0.0517], ["S", "1a", 0.7713, 0.6516, 0.3526], ["S", "1a", 0.8818, 0.4141, 0.8143]], "relaxed_in": "r²SCAN", "starting_structure": "a guess, made by putting other elements into another crystal's structure, and relaxing or resizing it with learned potentials"}, "ground_state": {"method": "r²SCAN", "program": "dft", "energy_above_hull_meV_per_atom": 80, "magnetic_order": "ferrimagnetic", "kind_of_order_is_decided_in_this_method": false}, "notes_on_the_results": {"notes": ["The gap of these bands, 0.85 eV, is well under HSE06's, 1.65, but HSE06 can overstate the gaps of such compounds, so either may be the nearer.", "The remaining notes are on the crystal's structure and ground state.", "The crystal's relaxation began in space group C2/m with 18 atoms in the primitive cell, and didn't keep that symmetry.", "The magnetic order is undecided, since the order that was lowest in rougher runs has no final run on this structure.", "The pattern of the opposed spins is in doubt, since the order that was lowest in rougher runs seems to lack a change of structure by which the ground state gained.", "Without a U, the gap in r²SCAN of a compound with moments on an open d shell can be several times too narrow."], "on_the_method": {"known_error": "We have no test on magnets or on bands as narrow as its electrons', whose masses depend strongly on the functional, and whose real carriers often hop as small polarons."}}, "run_times": {"this_property": ["r²SCAN single point with band energies, 6 runs (18 atoms, 132 k-points, spin-polarised): from 34 s (bands at 1 k-point) to 2.1 min (bands at 320 k-points) on 16 vCPUs (AMD EPYC), summing to 9.3 min.", "BoltzTraP2, band interpolation and Boltzmann transport (18 atoms, 11 bands, 583 irreducible k-points): 11 s on 4 vCPUs (AMD EPYC).", "Together these used 2.5 vCPU-hours."]}}